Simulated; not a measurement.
{"formula": "Ba6Au2Al", "space_group": "Immm", "property": "Bader charges", "method": {"name": "r²SCAN, with Bader's analysis of an all-electron density by linearised augmented plane waves (LAPW), on the structure that was relaxed by PAW", "program": "The DFT code, after a first analysis in the DFT code", "known_error": "LAPW is used since a first analysis by PAW showed a very flat density between the atoms. There a small change of the density can create, remove or multiply the electrons outside the atoms, and the DFT code warns that even a small error or strain can change an atom's charge by over 1 e. We give no figure for LAPW's own error, and these values are for one functional, one volume and one k-mesh, and for its default basis. A larger basis can still change or remove a faint maximum."}, "notes": ["Sites are numbered by element in the order of the structure's list, and are given only where an element's atoms differ by 0.05 e or more.", "A Bader charge is not an oxidation state: in a salt it's usually smaller, and in an alloy it also counts how the atoms share the space.", "Our own script averages the atoms' charges, and gives any maximum of the density on a bond between two like atoms of a non-metal or metalloid to those atoms.", "Electrons between the atoms, as in an electride, count as an atom's unless the density has a maximum there.", "The values leave out spin–orbit coupling.", "The remaining notes are on the crystal's structure and ground state.", "r²SCAN can give a metal moments that are too large, or that the real one lacks, and can choose the wrong order."], "structure": {"cell": {"a": 10.843, "b": 11.66, "c": 11.97}, "sites": [["Ba", "8l", 0, 0.3196, 0.2427], ["Ba", "8m", 0.1864, 0, 0.1591], ["Ba", "8n", 0.2804, 0.3293, 0], ["Au", "4g", 0, 0.1794, 0], ["Au", "4i", 0, 0, 0.3771], ["Al", "2b", 0, 0.5, 0.5], ["Al", "2d", 0.5, 0, 0.5]], "relaxed_in": "r²SCAN", "starting_structure": "a guess, made by putting other elements into a known structure and scaling its cell"}, "values": {"mean_charges_e": {"Ba": 0.88, "Au": -1.51, "Al": -1.99}, "charges_of_unlike_sites_e": {"Ba1": 0.77, "Ba2": 0.93, "Ba3": 0.94, "Au1": -1.58, "Au2": -1.44, "Al1": -2.13, "Al2": -1.84}, "mean_basin_volumes_Å3": {"Ba": 38.0, "Au": 41.9, "Al": 60.2}, "electrons_outside_the_atoms_per_formula_unit": 0.26}, "ground_state": {"method": "r²SCAN", "program": "dft", "energy_above_hull_meV_per_atom": 39, "magnetic_order": "ferromagnetic"}, "notes_on_the_results": {"notes": ["The density has maxima away from the nuclei, whose 0.26 electrons per formula unit belong to no atom.", "Those maxima are faint: on the way to a nearby nucleus the density falls by at most 0.38%. The charges of a formula unit's atoms add up to the electrons outside the atoms, and so depend on them too.", "No other run in this record confirms LAPW's figures.", "The LAPW run was spin-polarised, and its cell of 18 atoms ended with an absolute magnetisation of 4.62 μB, for the first analysis's 4.60. Its warning lost_moment compares with the moments that it began with."]}, "run_times": {"this_property": ["r²SCAN single point with Bader charges, 2 runs (18 atoms, 5×5×5 k-mesh, spin-polarised): 4.9 to 5.8 min each on 16 vCPUs.", "r²SCAN all-electron LAPW single point with Bader charges (18 atoms, 5×5×5 k-mesh, spin-polarised): 34 min on 16 vCPUs (Intel Xeon).", "Together these used 12 vCPU-hours."]}}